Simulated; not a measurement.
{"formula": "Sr2ThH8", "space_group": "Immm", "property": "effective masses", "method": {"name": "r²SCAN without spin–orbit coupling or phonons, as the bare bands' conductivity masses, averaged over each edge's carriers at 300 K", "program": "The DFT code and BoltzTraP2 26.3.1", "known_error": "We have no test on the bands of thorium, whose masses depend strongly on the functional."}, "notes": ["A carrier's mass is the harmonic mean over directions.", "The distance to the next band is the least at one k-point, among the states within 0.1 eV of the edge.", "In reality an actinide's 5f bands are much changed by spin–orbit coupling and by correlation, which are left out, so the figures for any edge that is made of them are only a rough guide.", "Coordinates of k are in the reciprocal axes of the conventional cell.", "The remaining notes are on the crystal's structure and ground state.", "The gap in r²SCAN is typically 20 to 30% too narrow, by our tests."], "structure": {"cell": {"a": 3.786, "b": 5.958, "c": 11.697}, "sites": [["Sr", "4i", 0, 0, 0.3221], ["Th", "2a", 0, 0, 0], ["H", "4h", 0, 0.2428, 0.5], ["H", "4j", 0.5, 0, 0.1379], ["H", "8l", 0, 0.2555, 0.148]], "relaxed_in": "r²SCAN", "starting_structure": "a guess, made by putting other elements into another crystal's structure, and relaxing or resizing it with learned potentials"}, "values": {"electron_mass_mₑ": 0.87, "electron_masses_by_direction_mₑ": {"along a": 0.46, "along b": 0.85, "along c": 9.6}, "electron_density_of_states_mass_mₑ": 2.2, "effective_density_of_conduction_states_at_300_K_per_cm3": 8.2e+19, "conduction_bottom_at": "zone-boundary point k = (0.5, 0, 0.5)", "distance_to_the_next_conduction_band_eV": 1.47, "hole_mass_mₑ": 0.66, "hole_masses_by_direction_mₑ": {"along a": 0.35, "along b": 0.8, "along c": 2.1}, "hole_density_of_states_mass_mₑ": 1.3, "effective_density_of_valence_states_at_300_K_per_cm3": 3.9e+19, "valence_top_at": "near k = (0, 0.61, 0)", "distance_to_the_next_valence_band_eV": 0.43}, "ground_state": {"method": "r²SCAN", "program": "dft", "energy_above_hull_meV_per_atom": 0, "magnetic_order": "none"}, "run_times": {"this_property": ["r²SCAN single point with band energies, 2 runs (11 atoms, 64 k-points): 3 s (bands at 1 k-point) and 5 s (bands at 77 k-points) on 4 vCPUs (AMD EPYC).", "r²SCAN single point with band energies, 4 runs (11 atoms, 64 k-points): from 4 s (bands at 320 k-points) to 8 s (bands at 251 k-points) on 16 vCPUs (AMD EPYC), summing to 24 s.", "BoltzTraP2, band interpolation and Boltzmann transport (11 atoms, 2 bands, 566 irreducible k-points): 6 s on 4 vCPUs (Intel Xeon).", "Together these used 7.3 vCPU-minutes."]}}